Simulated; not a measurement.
{"series": "Paramagnetic pairs with an interstitial Be in wurtzite GaN, at the charge +2", "what_changes": "its partner (a small v is a vacancy)", "about": "These values are gathered from the members' own records, and the series may have further members that aren't given here. A pair of members is compared in the methods that have both. The methods disagree on it if two put it in opposite orders, each by more than any stated margin, and it's otherwise too close to tell if one is within that margin. Signs are counted likewise. A percentage is null where the mean size is within the margin. Agreement between methods doesn't show that they're right.", "quantities": [{"quantity": "the principal hyperfine coupling of ⁶⁹Ga, for the shell and along the axis where it's largest in HSE06, in MHz", "methods_and_checks": ["These are calculated by DFT in VASP, in HSE06, a dielectric-dependent PBE0, r²SCAN and PBEsol, all at HSE06's static structure, with no spin–orbit coupling. Even in the hybrids, a small isotropic part can be off by tens of per cent or more for that reason, as each record's tests on radicals show. Each cell has one k-point. For the same spin density a coupling goes as 1/S. Against measured couplings, HSE06's median error in size was 7% for nuclei other than transition-metal guests' own, which passed our check, and 39% for those, which missed it: d³ and d⁵ ions were too small, and the d⁷ and d⁸ ions of Co, Ni and Cu too large."], "members": [{"member": "Fe_Ga, S = 5/2", "HSE06": 9.04, "DD-PBE0": 9.92, "r²SCAN": 10.5, "PBEsol": 13.7}, {"member": "Mn_Ga, S = 2", "HSE06": 19.6, "DD-PBE0": 20.1, "r²SCAN": 23.2, "PBEsol": 23.5}], "agreement": {"margin": 1.0, "all methods": {"on_each_member's_sign": {"agree": 2, "disagree": 0}, "on_each_pair's_order": {"agree": 1, "disagree": 0}}, "DD-PBE0 against HSE06": {"on_each_member's_sign": {"agree": 2, "disagree": 0}, "on_each_pair's_order": {"agree": 1, "disagree": 0}, "mean_difference": 0.69, "mean_absolute_difference_as_percent_of_the_mean_size": 4.8, "mean_absolute_difference_in_changes_between_members_as_percent_of_their_mean_size": 3.6}, "r²SCAN against HSE06": {"on_each_member's_sign": {"agree": 2, "disagree": 0}, "on_each_pair's_order": {"agree": 1, "disagree": 0}, "mean_difference": 2.53, "mean_absolute_difference_as_percent_of_the_mean_size": 17.7, "mean_absolute_difference_in_changes_between_members_as_percent_of_their_mean_size": 20.3}, "PBEsol against HSE06": {"on_each_member's_sign": {"agree": 2, "disagree": 0}, "on_each_pair's_order": {"agree": 1, "disagree": 0}, "mean_difference": 4.28, "mean_absolute_difference_as_percent_of_the_mean_size": 29.9, "mean_absolute_difference_in_changes_between_members_as_percent_of_their_mean_size": 7.2}}}, {"quantity": "the principal hyperfine coupling of ¹⁴N, for the shell and along the axis where it's largest in HSE06, in MHz", "methods_and_checks": ["These are calculated by DFT in VASP, in HSE06, a dielectric-dependent PBE0, r²SCAN and PBEsol, all at HSE06's static structure, with no spin–orbit coupling. Even in the hybrids, a small isotropic part can be off by tens of per cent or more for that reason, as each record's tests on radicals show. Each cell has one k-point. For the same spin density a coupling goes as 1/S. Against measured couplings, HSE06's median error in size was 7% for nuclei other than transition-metal guests' own, which passed our check, and 39% for those, which missed it: d³ and d⁵ ions were too small, and the d⁷ and d⁸ ions of Co, Ni and Cu too large."], "members": [{"member": "Fe_Ga, S = 5/2", "HSE06": 7.26, "DD-PBE0": 7.14, "r²SCAN": 8.65, "PBEsol": 6.41}, {"member": "Mn_Ga, S = 2", "HSE06": -7.28, "DD-PBE0": -6.35, "r²SCAN": -5.31, "PBEsol": -4.23}], "agreement": {"margin": 1.0, "all methods": {"on_each_member's_sign": {"agree": 2, "disagree": 0}, "on_each_pair's_order": {"agree": 1, "disagree": 0}}, "DD-PBE0 against HSE06": {"on_each_member's_sign": {"agree": 2, "disagree": 0}, "on_each_pair's_order": {"agree": 1, "disagree": 0}, "mean_difference": 0.405, "mean_absolute_difference_as_percent_of_the_mean_size": 7.2, "mean_absolute_difference_in_changes_between_members_as_percent_of_their_mean_size": 7.2}, "r²SCAN against HSE06": {"on_each_member's_sign": {"agree": 2, "disagree": 0}, "on_each_pair's_order": {"agree": 1, "disagree": 0}, "mean_difference": 1.68, "mean_absolute_difference_as_percent_of_the_mean_size": 23.1, "mean_absolute_difference_in_changes_between_members_as_percent_of_their_mean_size": 4.0}, "PBEsol against HSE06": {"on_each_member's_sign": {"agree": 2, "disagree": 0}, "on_each_pair's_order": {"agree": 1, "disagree": 0}, "mean_difference": 1.1, "mean_absolute_difference_as_percent_of_the_mean_size": 26.8, "mean_absolute_difference_in_changes_between_members_as_percent_of_their_mean_size": 26.8}}}]}